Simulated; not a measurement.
{"formula": "CaPt2Zn", "space_group": "R-3m", "property": "plasma frequency and Fermi velocity", "method": {"name": "r²SCAN", "program": "The DFT code and BoltzTraP2 26.3.1", "known_error": "In our tests on 28 metals, its plasma frequencies missed the measured ones by 13% in the median and were mostly too high, most of all in the magnets Fe and FeSn, at 1.7 and 2.6 times the measured."}, "notes": ["BoltzTraP2 interpolated the bands from 2128 irreducible k-points. The sums over the Fermi surface are at 300 K, without spin–orbit coupling. The plasma frequency is Drude's, unscreened. All electrons are taken to have one mean free path λ, which isn't calculated. Correlations that make electrons heavier are left out."], "structure": {"cell": {"a": 5.546, "c": 24.24}, "sites": [["Ca", "3a", 0, 0, 0], ["Ca", "6c", 0, 0, 0.1392], ["Pt", "18h", 0.1649, 0.8351, 0.2507], ["Zn", "3b", 0, 0, 0.5], ["Zn", "6c", 0, 0, 0.3338]], "relaxed_in": "r²SCAN", "starting_structure": "a guess, made by putting other elements into another crystal's structure, and relaxing or resizing it with learned potentials"}, "values": {"plasma_frequency_eV": 3.47, "rms_fermi_velocity_1e5_m_per_s": 5.01, "resistivity_times_mean_free_path_1e-16_ohm_m2": 21.6, "lowest_plasma_frequency_eV": 3.17, "highest_plasma_frequency_eV": 4.0, "resistivity_times_mean_free_path_along_best_axis_1e-16_ohm_m2": 16.6, "resistivity_times_mean_free_path_along_worst_axis_1e-16_ohm_m2": 25.4}, "ground_state": {"method": "r²SCAN", "program": "dft", "energy_above_hull_meV_per_atom": 0, "magnetic_order": "none"}, "notes_on_the_results": {"notes": ["The plasma frequency is 3.17 eV in the ab plane and 4.00 along c, with a root mean square of 3.47. On their own k-mesh, these sums have 0.33 states per eV and atom at the Fermi level.", "The resistivity times λ is 25.4 × 10⁻¹⁶ Ω m² in the ab plane and 16.6 along c, with a harmonic mean of 21.6."]}, "run_times": {"this_property": ["r²SCAN single point with band energies (12 atoms, 196 k-points, bands at 48 k-points): 20 s on 4 vCPUs (AMD EPYC).", "r²SCAN single point with band energies, 9 runs (12 atoms, 196 k-points): from 13 s (bands at 132 k-points) to 36 s (bands at 1,064 k-points) on 16 vCPUs (AMD EPYC), summing to 3.9 min.", "BoltzTraP2, band interpolation and Boltzmann transport, 5 runs (12 atoms, 6 bands): from 6 s (48 irreducible k-points) to 43 s (2,128 irreducible k-points) on 4 vCPUs (AMD EPYC), summing to 74 s.", "Together these used 68 vCPU-minutes."]}}